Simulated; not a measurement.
{"property": "segregation of a dopant, solute or vacancy to a planar fault", "host": "CdTe", "host_structure": "zinc-blende", "fault": "coherent twin boundary on (1 1 1)", "guest": "Ag on a site of Cd, at a charge of −1", "series": ["Guests on sites of Cd at the coherent twin boundary on (1 1 1) in zinc-blende CdTe"], "definition": "A segregation energy is that of the cell with the guest at a site, less that with it at the reference, 9.0 Å from the fault's middle. A negative one means that the fault binds the guest. The twin is a rotated one, which keeps the crystal's polarity. The cell has a uniform background of opposite charge, and no free carriers. The record is for this charge alone, which needn't be the stable one. The fault is polar: in r²SCAN an electron's potential energy steps by +0.008 eV across it, as the height rises towards the cation face. So a negative guest lies 0.008 eV higher anywhere above the fault, until free carriers screen the step. Its energies are shifted to count from the crystal on the other side, with the repeated cell's own field taken out. Every method takes r²SCAN's step, so they agree more than they otherwise would.", "method": "r²SCAN, with plane waves and PAW, in a fixed periodic cell of 240 sites, in which the faults lie 19 Å apart and the guest 16.1 Å from its images. The learned potential PET-MAD, which knows no charge, relaxed 20 starts, with the guest or its neighbours pushed off each site. r²SCAN relaxed every atom, from each ideal site, shaken and without symmetry. The plane waves faded out smoothly about a cutoff of 420 eV, with Gaussian smearing of 0.01 eV, and energies are taken to zero width. The k-mesh was 2×2×1, shifted off Γ. The DFT code's search for lower electronic states ran on each final structure, and included magnetic ones. HSE06 and PBEsol repeated the main sites as single points on r²SCAN's structures, at 330 and 330 eV. The structures were scaled by 0.990 for PBEsol, which brings the pure host to that functional's own volume. There is no spin–orbit coupling, and no vibration or temperature. Neighbours are listed out to 3.46 Å, or to 1.22 times the nearest one's distance if that is more.", "known_errors": "No segregation energy has been checked against a measurement. Wider or longer cells moved ten guests' energies by 0.003 eV (3%) on average, and at most by 0.019. A search with about three times the starts, and harder shakes, changed one of 32 cases drawn at random by over 0.01 eV: an interstitial H, by 0.08. None of those guests had a lone pair.", "segregation_energy_on_the_site_nearest_the_fault's_middle_eV": {"r2SCAN": 0.008, "HSE06": 0.007, "PBEsol": 0.009}, "agreement": "Every method is within 0.01 of zero.", "lowest_site_near_the_fault": {"height_ang": -5.21, "segregation_energy_eV": {"r2SCAN": 0.0, "HSE06": 0.0, "PBEsol": 0.001}}, "sites": [{"height_ang": -1.42, "segregation_energy_eV": {"r2SCAN": 0.008, "HSE06": 0.007, "PBEsol": 0.009}, "r2SCAN": {"without_the_guest": {"stacking": "hexagonal", "neighbours_ang": "4 Te at 2.842", "bader_charge_e": 0.62}, "neighbours_ang": "3 Te at 2.792, 1 Te at 2.798", "move_off_the_site_ang": 0.01, "bader_charge_e": 0.16, "gap_on_a_mesh_that_misses_the_band_edges_eV": 1.47}}, {"height_ang": 2.37, "segregation_energy_eV": {"r2SCAN": 0.014, "HSE06": 0.013, "PBEsol": 0.014}, "r2SCAN": {"without_the_guest": {"stacking": "cubic", "neighbours_ang": "4 Te at 2.840", "bader_charge_e": 0.62}, "neighbours_ang": "1 Te at 2.786, 3 Te at 2.793", "move_off_the_site_ang": 0.02, "bader_charge_e": 0.16, "gap_on_a_mesh_that_misses_the_band_edges_eV": 1.47}}, {"height_ang": -5.21, "segregation_energy_eV": {"r2SCAN": 0.0, "HSE06": 0.0, "PBEsol": 0.001}, "r2SCAN": {"without_the_guest": {"stacking": "cubic", "neighbours_ang": "4 Te at 2.840", "bader_charge_e": 0.62}, "neighbours_ang": "4 Te at 2.790", "move_off_the_site_ang": 0.01, "bader_charge_e": 0.16, "gap_on_a_mesh_that_misses_the_band_edges_eV": 1.48}}, {"height_ang": 6.16, "segregation_energy_eV": {"r2SCAN": 0.008}, "r2SCAN": {"without_the_guest": {"stacking": "cubic", "neighbours_ang": "4 Te at 2.840", "bader_charge_e": 0.62}, "neighbours_ang": "4 Te at 2.790", "move_off_the_site_ang": 0.01, "bader_charge_e": 0.16, "gap_on_a_mesh_that_misses_the_band_edges_eV": 1.48}}, {"height_ang": -9.0, "role": "the reference", "stands_at_eV": 0.0, "r2SCAN": {"without_the_guest": {"stacking": "cubic", "neighbours_ang": "4 Te at 2.840", "bader_charge_e": 0.62}, "neighbours_ang": "4 Te at 2.790", "move_off_the_site_ang": 0.01, "bader_charge_e": 0.16, "gap_on_a_mesh_that_misses_the_band_edges_eV": 1.48}}], "clean_fault_r2SCAN": {"energy_mJ_per_m2": 4.6, "expansion_along_the_normal_ang": 0.01, "volume_for_each_site_ang3": 35.27}, "perfect_crystal_r2SCAN": {"space_group": "F-43m (216)", "unstrained_cell_to_which_the_indices_refer": {"a_ang": 6.558, "b_ang": 6.558, "c_ang": 6.558, "alpha": 90.0, "beta": 90.0, "gamma": 90.0}, "bulk_modulus_at_fixed_shape_and_sites_GPa": 40, "unstrained_gap_eV": 1.17}, "structures_r2SCAN": {"about": "The atoms are those nearest the guest, in Å from it, with z along the fault's normal.", "cell_ang": [[13.911, -8.031, 0.0], [0.0, 16.063, 0.0], [0.0, 0.0, 37.88]], "at_a_height_of_-1.42_ang": ["Ag 0.000 0.000 0.000", "Te 2.277 1.315 -0.939", "Te 0.000 -2.629 -0.939", "Te -2.277 1.315 -0.939", "Te 0.001 0.000 2.798", "Cd 2.273 1.312 3.774", "Cd 0.000 -2.624 3.774", "Cd -2.272 1.312 3.773", "Cd 2.332 3.964 -0.034", "Cd 4.599 0.038 -0.034", "Cd -2.267 -4.002 -0.034", "Cd 2.267 -4.001 -0.035", "Cd -4.599 0.038 -0.035", "Cd -2.332 3.964 -0.035", "Cd 2.331 1.346 -3.735", "Cd 0.000 -2.691 -3.735", "Cd -2.331 1.346 -3.735"], "at_the_reference": ["Ag 0.000 0.000 0.000", "Te 2.275 1.314 -0.935", "Te -0.002 0.000 2.790", "Te -0.002 -2.629 -0.934", "Te -2.278 1.313 -0.933", "Cd 2.270 -1.312 3.763", "Cd -0.002 2.624 3.763", "Cd -2.274 -1.312 3.762", "Cd 4.597 0.036 -0.034", "Cd 2.329 3.964 -0.034", "Cd 2.266 -4.001 -0.035", "Cd 2.327 1.346 -3.731", "Cd -0.003 -2.691 -3.731", "Cd -2.332 1.345 -3.729", "Cd -2.334 3.964 -0.035", "Cd -2.270 -4.002 -0.034", "Cd -4.601 0.036 -0.035"]}, "run_times": ["r²SCAN relaxation of the perfect crystal, in the DFT code (2 atoms): 9 s on 8 vCPUs (AMD EPYC).", "r²SCAN relaxation of a fault, with single points of it and of the perfect crystal, in the DFT code, 2 runs (20 to 36 atoms): 92 to 257 s each on 16 vCPUs (AMD EPYC).", "a search of a guest's sites and forms on the learned potential PET-MAD (240 atoms): 78 s on 16 vCPUs (Intel Xeon).", "r²SCAN runs of the wide cell without a guest, in the DFT code, 2 runs (240 atoms): 126 to 356 s each on 16 vCPUs (AMD EPYC, Intel Xeon).", "r²SCAN relaxation and single point of a guest at one site, in the DFT code, 5 runs (240 atoms): 45 to 47 s each on one H100.", "HSE06 single points on r²SCAN's structures, in the DFT code (240 atoms): 239 s on one H100.", "PBEsol search for the perfect crystal's volume, in the DFT code (2 atoms): 4 s on 8 vCPUs (AMD EPYC).", "PBEsol single points on r²SCAN's structures, in the DFT code, 4 runs (240 atoms): 17 to 18 s each on one H100."]}